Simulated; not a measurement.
{"formula": "Hf2AgGa3", "space_group": "Cm", "property": "plasma frequency and Fermi velocity", "method": {"name": "r²SCAN", "program": "The DFT code and BoltzTraP2 26.3.1", "known_error": "In our tests on 28 metals, its plasma frequencies missed the measured ones by 13% in the median and were mostly too high, most of all in the magnets Fe and FeSn, at 1.7 and 2.6 times the measured."}, "notes": ["BoltzTraP2 interpolated the bands from 1411 irreducible k-points. The sums over the Fermi surface are at 300 K, without spin–orbit coupling. The plasma frequency is Drude's, unscreened. All electrons are taken to have one mean free path λ, which isn't calculated. Correlations that make electrons heavier are left out."], "structure": {"cell": {"a": 9.975, "b": 4.142, "c": 6.551, "beta": 129.29}, "sites": [["Hf", "2a", 0, 0, 0], ["Hf", "2a", 0.1066, 0, 0.6173], ["Ag", "2a", 0.3889, 0, 0.2133], ["Ga", "2a", 0.3926, 0, 0.6208], ["Ga", "2a", 0.7079, 0, 0.4179], ["Ga", "2a", 0.71, 0, -0.0004]], "relaxed_in": "r²SCAN", "starting_structure": "a guess, made by putting other elements into another crystal's structure, and relaxing or resizing it with learned potentials"}, "values": {"plasma_frequency_eV": 3.48, "rms_fermi_velocity_1e5_m_per_s": 4.84, "resistivity_times_mean_free_path_1e-16_ohm_m2": 20.3, "lowest_plasma_frequency_eV": 2.93, "highest_plasma_frequency_eV": 4.08, "resistivity_times_mean_free_path_along_best_axis_1e-16_ohm_m2": 15.6, "resistivity_times_mean_free_path_along_worst_axis_1e-16_ohm_m2": 27.3}, "ground_state": {"method": "r²SCAN", "program": "dft", "energy_above_hull_meV_per_atom": 95, "magnetic_order": "none"}, "notes_on_the_results": {"notes": ["The plasma frequency is 4.08 eV at 4° from c, 3.35 at 4° from the normal to the bc plane and 2.93 along b, with a root mean square of 3.48. On their own k-mesh, these sums have 0.35 states per eV and atom at the Fermi level.", "The resistivity times λ is 15.6 × 10⁻¹⁶ Ω m² along c, 21.2 normal to the bc plane and 27.3 along b, with a harmonic mean of 20.3."]}, "run_times": {"this_property": ["r²SCAN single point with band energies (6 atoms, 450 k-points, bands at 202 k-points): 38 s on 4 vCPUs (Intel Xeon).", "r²SCAN single point with band energies, 4 runs (6 atoms, 450 k-points): from 11 s (bands at 320 k-points) to 24 s (bands at 1,411 k-points) on 16 vCPUs, summing to 69 s.", "BoltzTraP2, band interpolation and Boltzmann transport, 3 runs (6 atoms, 4 bands): from 3 s (202 irreducible k-points) to 8 s (1,411 irreducible k-points) on 4 vCPUs (Intel Xeon), summing to 15 s.", "Together these used 22 vCPU-minutes."]}}